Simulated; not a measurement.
{"material": "P2/c MgWO₄(010) on F-43m InSb(110)", "family": "junctions of semiconductors and insulators", "design": {"substrate": "InSb", "film": "MgWO4", "fit": 1}, "method": "One abrupt interface between two stoichiometric slabs in vacuum, at 0 K, with the film strained to the substrate. Indices are on the axes of each space group's standard setting. Each crystal was relaxed beforehand in r²SCAN+rVV10 in VASP. The learned potential PET-MAD ranked its faces and endings, and with D3 chose the arrangement, and but for magnetic metals and some other magnets set the film's thinning and inner displacements and each slab's far face, which DFT holds as they are. r²SCAN+rVV10 in our DFT code (PAW, 480 eV, dipole correction) relaxed up to 6 Å on each side of the interface, and the same atoms of each slab alone, for up to three pairs of endings. The values are those of the pair with the highest work of separation less the cost of its two cuts, which is the potential's less what the bare slabs gain in DFT. Band edges are those of the unstrained bulk crystals in HSE06, plus any spin–orbit shift from r²SCAN in VASP, lined up by the atoms' potentials in each slab's middle, and followed to the interface along any field there.", "check_against_measurements": {"summary": "The valence offsets were compared with published measurements on 103 pairs, whatever face was measured, and the conduction offsets on 40, many of them derived from measured gaps. They were 0.91 and 0.93 eV off (root mean square). Half of the valence offsets were within 0.38 eV, but 19 missed by over 1 eV, and the worst by 3.9 eV. Sorted afterwards, those with a face that is said to be made neutral by a partly filled plane, or with a warning of a field, did no better than predicting no change, and those with a gap of over 6 eV were about 1.2 eV off. The work and the dipole are unchecked. About a fifth of the library was added after this comparison: most of its magnets, ordered alloys and semimetals, every crystal of over 24 atoms, and those with Pr, Nd or a noble gas.", "properties": {"valence offset": {"bar": "missed, with a mean error in a change of 0.92 eV, against a bar of 0.35 and 1.76 for predicting no change", "least_change_taken_as_resolved": "0.95 eV"}, "conduction offset": {"bar": "missed, with a mean error in a change of 0.70 eV, against a bar of 0.35 and 1.42 for predicting no change", "least_change_taken_as_resolved": "0.95 eV"}}}, "known_limit": "Our DFT code often warns that a k-mesh, which is shifted off Γ, lacks the crystal's symmetry. For 107 bulk crystals with that warning, the HSE06 gaps were within 0.1 eV of VASP's. Its effect on the slabs is untested.", "warnings": ["Nothing tests how far the two crystals would react in time, or whether this interface could be grown. Other faces, endings or oxygen contents can give very different values."], "caution": "Some of these results are doubtful; see the notes after them.", "substrate": {"formula": "InSb", "space_group": "F-43m", "lattice_lengths_A": [6.528, 6.528, 6.528], "face": "(110)", "cells_in_the_ending": 1, "outer_planes_before_relaxing": "InSb, InSb at 2.3 Å", "on_the_relaxed_bare_face": "each element's outermost atom lies at a depth of 0.0 Å for Sb and 0.8 Å for In", "hse06_gap_eV": 0.09, "r2scan_rvv10_gap_without_spin_orbit_coupling_eV": 0.09, "spin_orbit_coupling_included": true, "bare_ionisation_energy_eV": 4.59, "bare_electron_affinity_eV": 4.51}, "film": {"formula": "MgWO4", "space_group": "P2/c", "lattice_lengths_A": [4.658, 5.651, 4.908], "face": "(010)", "cells_in_the_ending": 1, "outer_planes_before_relaxing": "MgO₂, W at 1.1 Å, O₂ at 1.5 Å, O₂ at 2.7 Å", "on_the_relaxed_bare_face": "each element's outermost atom lies at a depth of 0.0 Å for O, 0.5 Å for Mg and 1.1 Å for W", "note": "The lattice lengths are the unstrained crystal's, and the bare levels the strained film's.", "hse06_gap_eV": 4.81, "r2scan_rvv10_gap_without_spin_orbit_coupling_eV": 3.78, "spin_orbit_coupling_included": true, "bare_ionisation_energy_eV": 7.9, "bare_electron_affinity_eV": 3.08}, "fit": "4 cells of MgWO₄(010) on 3 of InSb(110), with [100] along [1-10], in 90.4 Å² and 252 atoms; the film is strained by −0.1% and −1.1% in the plane and +0.7% along its normal", "values": {"valence_offset_eV": -3.14, "conduction_offset_eV": 1.59, "work_of_separation_J_per_m2": 0.24, "shortest_distance_across_A": 3.03, "interface_dipole_eV": 0.16, "alignment": "straddling (type I), with the lower conduction edge in InSb and the higher valence edge in InSb"}, "standard_errors": {}, "definitions": {"valence_offset_eV": "The film's valence edge less the substrate's.", "conduction_offset_eV": "The film's conduction edge less the substrate's.", "work_of_separation_J_per_m2": "The energy to part the interface into two relaxed slabs, with the film still strained.", "shortest_distance_across_A": "The shortest distance between an atom of the substrate and one of the film.", "interface_dipole_eV": "How far joining raises the film's levels against the substrate's, from where a common vacuum level puts them."}, "search": ["the learned potential PET-MAD, with D3's dispersion, relaxed 32 placings, and has a work of separation of 0.23 J/m² for this one", "InSb ends, before relaxing and in one cell of its face, in InSb, InSb at 2.3 Å", "MgWO₄ ends, before relaxing and in one cell of its face, in MgO₂, W at 1.1 Å, O₂ at 1.5 Å, O₂ at 2.7 Å"], "other_endings": [], "bonding": "shortest distance across 3.03 Å (O–Sb, the film's atom first); contacts within 1.17 times their covalent radii and 0.7 Å of both atoms' shortest: Mg–Sb 1.1 per nm² at 3.11 Å", "structure": {"cell_A": [[4.616, 0.0, 0.0], [0.0, 19.583, 0.0], [0.0, 0.0, 60.48]], "symbols": "In Sb In Sb In Sb In Sb In Sb In Sb In Sb In Sb In Sb In Sb In Sb In Sb In Sb In Sb In Sb In Sb In Sb In Sb In Sb In Sb In Sb In Sb In Sb In Sb In Sb In Sb In Sb In Sb In Sb In Sb O O Mg W O O O O W Mg O O O O Mg W O O O O W Mg O O O O Mg W O O O O W Mg O O O O Mg W O O O O W Mg O O O O Mg W O O O O W Mg O O O O Mg W O O O O W Mg O O O O Mg W O O O O W Mg O O O O Mg W O O O O W Mg O O O O Mg W O O O O W Mg O O O O Mg W O O O O W Mg O O O O Mg W O O O O W Mg O O O O Mg W O O O O W Mg O O O O Mg W O O O O W Mg O O O O Mg W O O O O W Mg O O O O Mg W O O O O W Mg O O O O Mg W O O O O W Mg O O", "substrate_atoms": 60, "positions_from_the_learned_potential_A": [[2.3, 3.73, 8.36], [0.0, 5.1, 7.54], [0.01, 19.53, 10.04], [2.31, 1.58, 10.14], [2.31, 3.26, 12.41], [0.0, 4.9, 12.41], [0.0, 0.0, 14.72], [2.31, 1.63, 14.72], [2.31, 3.26, 17.03], [0.0, 4.9, 17.03], [0.0, 0.0, 19.34], [2.31, 1.63, 19.34], [2.31, 3.26, 21.64], [0.0, 4.9, 21.64], [0.0, 0.0, 23.95], [2.31, 1.63, 23.95], [2.27, 3.23, 26.33], [4.6, 4.89, 26.26], [4.56, 0.47, 27.96], [2.25, 1.82, 28.78], [2.3, 10.26, 8.36], [0.0, 11.63, 7.54], [0.01, 6.47, 10.04], [2.31, 8.11, 10.14], [2.31, 9.79, 12.41], [0.0, 11.42, 12.41], [0.0, 6.53, 14.72], [2.31, 8.16, 14.72], [2.31, 9.79, 17.03], [0.0, 11.42, 17.03], [0.0, 6.53, 19.34], [2.31, 8.16, 19.34], [2.31, 9.79, 21.64], [0.0, 11.42, 21.64], [0.0, 6.53, 23.95], [2.31, 8.16, 23.95], [2.33, 9.7, 26.33], [0.01, 11.32, 26.16], [0.06, 7.02, 28.1], [2.38, 8.42, 28.84], [2.3, 16.79, 8.36], [0.0, 18.15, 7.54], [0.01, 13.0, 10.04], [2.31, 14.64, 10.14], [2.31, 16.32, 12.41], [0.0, 17.95, 12.41], [0.0, 13.06, 14.72], [2.31, 14.69, 14.72], [2.31, 16.32, 17.03], [0.0, 17.95, 17.03], [0.0, 13.06, 19.34], [2.31, 14.69, 19.34], [2.31, 16.32, 21.64], [0.0, 17.95, 21.64], [0.0, 13.06, 23.95], [2.31, 14.69, 23.95], [2.29, 16.24, 26.35], [4.6, 17.87, 26.21], [4.57, 13.37, 28.04], [2.26, 14.75, 28.77], [3.38, 18.71, 52.94], [0.99, 0.91, 52.93], [2.18, 2.46, 52.41], [4.49, 0.02, 51.87], [3.47, 1.52, 51.34], [0.9, 3.42, 51.35], [0.9, 0.96, 50.16], [3.48, 18.67, 50.17], [4.5, 2.47, 49.69], [2.19, 0.02, 48.89], [1.07, 3.21, 48.58], [3.31, 1.72, 48.58], [3.3, 18.88, 47.22], [1.08, 0.75, 47.22], [2.19, 2.47, 46.94], [4.5, 0.02, 46.1], [3.48, 1.56, 45.66], [0.9, 3.38, 45.66], [0.9, 0.94, 44.46], [3.48, 18.69, 44.46], [4.5, 2.47, 44.02], [2.19, 0.02, 43.18], [1.08, 3.19, 42.9], [3.31, 1.75, 42.9], [3.3, 18.88, 41.53], [1.08, 0.75, 41.53], [2.19, 2.47, 41.25], [4.5, 0.02, 40.41], [3.48, 1.56, 39.97], [0.9, 3.38, 39.97], [0.9, 0.94, 38.77], [3.48, 18.69, 38.77], [4.5, 2.47, 38.33], [2.19, 0.02, 37.49], [1.08, 3.19, 37.21], [3.31, 1.75, 37.2], [3.33, 18.85, 35.86], [1.09, 0.76, 35.85], [2.2, 2.46, 35.56], [4.51, 0.01, 34.75], [3.51, 1.54, 34.29], [0.92, 3.41, 34.29], [0.96, 0.99, 33.11], [3.52, 18.68, 33.11], [4.53, 2.47, 32.61], [2.22, 0.02, 32.05], [1.0, 3.37, 31.51], [3.43, 1.56, 31.54], [3.38, 13.82, 52.94], [0.99, 15.59, 52.93], [2.18, 17.15, 52.41], [4.49, 14.7, 51.87], [3.47, 16.2, 51.34], [0.9, 18.11, 51.35], [0.9, 15.64, 50.16], [3.48, 13.78, 50.17], [4.5, 17.16, 49.69], [2.19, 14.71, 48.89], [1.07, 17.9, 48.58], [3.31, 16.41, 48.58], [3.3, 13.99, 47.22], [1.08, 15.43, 47.22], [2.19, 17.16, 46.94], [4.5, 14.71, 46.1], [3.48, 16.24, 45.66], [0.9, 18.07, 45.66], [0.9, 15.62, 44.46], [3.48, 13.79, 44.46], [4.5, 17.16, 44.02], [2.19, 14.71, 43.18], [1.08, 17.88, 42.9], [3.31, 16.43, 42.9], [3.3, 13.99, 41.53], [1.08, 15.43, 41.53], [2.19, 17.16, 41.25], [4.5, 14.71, 40.41], [3.48, 16.24, 39.97], [0.9, 18.07, 39.97], [0.9, 15.62, 38.77], [3.48, 13.79, 38.77], [4.5, 17.16, 38.33], [2.19, 14.71, 37.49], [1.08, 17.88, 37.21], [3.31, 16.43, 37.2], [3.32, 13.97, 35.82], [1.08, 15.44, 35.82], [2.21, 17.14, 35.55], [4.5, 14.71, 34.71], [3.52, 16.24, 34.26], [0.94, 18.09, 34.27], [0.94, 15.66, 33.04], [3.46, 13.78, 33.04], [4.56, 17.18, 32.57], [2.2, 14.73, 31.9], [1.02, 18.09, 31.47], [3.41, 16.35, 31.51], [3.38, 8.92, 52.94], [0.99, 10.7, 52.93], [2.18, 12.26, 52.41], [4.49, 9.81, 51.87], [3.47, 11.31, 51.34], [0.9, 13.21, 51.35], [0.9, 10.75, 50.16], [3.48, 8.88, 50.17], [4.5, 12.26, 49.69], [2.19, 9.81, 48.89], [1.07, 13.01, 48.58], [3.31, 11.52, 48.58], [3.3, 9.09, 47.22], [1.08, 10.54, 47.22], [2.19, 12.26, 46.94], [4.5, 9.81, 46.1], [3.48, 11.35, 45.66], [0.9, 13.17, 45.66], [0.9, 10.73, 44.46], [3.48, 8.9, 44.46], [4.5, 12.26, 44.02], [2.19, 9.81, 43.18], [1.08, 12.98, 42.9], [3.31, 11.54, 42.9], [3.3, 9.09, 41.53], [1.08, 10.54, 41.53], [2.19, 12.26, 41.25], [4.5, 9.81, 40.41], [3.48, 11.35, 39.97], [0.9, 13.17, 39.97], [0.9, 10.73, 38.77], [3.48, 8.9, 38.77], [4.5, 12.26, 38.33], [2.19, 9.81, 37.49], [1.08, 12.98, 37.21], [3.31, 11.54, 37.2], [3.3, 9.08, 35.82], [1.05, 10.56, 35.82], [2.18, 12.27, 35.53], [4.48, 9.82, 34.71], [3.46, 11.34, 34.24], [0.89, 13.18, 34.23], [0.88, 10.73, 33.04], [3.4, 8.85, 33.06], [4.47, 12.26, 32.54], [2.16, 9.8, 31.91], [0.98, 13.11, 31.46], [3.35, 11.39, 31.45], [3.38, 4.03, 52.94], [0.99, 5.8, 52.93], [2.18, 7.36, 52.41], [4.49, 4.91, 51.87], [3.47, 6.41, 51.34], [0.9, 8.31, 51.35], [0.9, 5.85, 50.16], [3.48, 3.98, 50.17], [4.5, 7.36, 49.69], [2.19, 4.92, 48.89], [1.07, 8.11, 48.58], [3.31, 6.62, 48.58], [3.3, 4.2, 47.22], [1.08, 5.64, 47.22], [2.19, 7.36, 46.94], [4.5, 4.92, 46.1], [3.48, 6.45, 45.66], [0.9, 8.28, 45.66], [0.9, 5.83, 44.46], [3.48, 4.0, 44.46], [4.5, 7.36, 44.02], [2.19, 4.92, 43.18], [1.08, 8.09, 42.9], [3.31, 6.64, 42.9], [3.3, 4.2, 41.53], [1.08, 5.64, 41.53], [2.19, 7.36, 41.25], [4.5, 4.92, 40.41], [3.48, 6.45, 39.97], [0.9, 8.28, 39.97], [0.9, 5.83, 38.77], [3.48, 4.0, 38.77], [4.5, 7.36, 38.33], [2.19, 4.92, 37.49], [1.08, 8.09, 37.21], [3.31, 6.64, 37.2], [3.31, 4.17, 35.85], [1.06, 5.67, 35.85], [2.17, 7.38, 35.55], [4.49, 4.92, 34.75], [3.44, 6.42, 34.27], [0.85, 8.28, 34.26], [0.87, 5.86, 33.1], [3.47, 3.96, 33.12], [4.43, 7.35, 32.59], [2.18, 4.9, 32.08], [0.93, 8.21, 31.52], [3.35, 6.44, 31.48]], "relaxed_positions_A": [[2.3, 3.73, 8.36], [0.0, 5.1, 7.54], [0.01, 19.53, 10.04], [2.31, 1.58, 10.14], [2.31, 3.26, 12.41], [0.0, 4.9, 12.41], [0.0, 0.0, 14.72], [2.31, 1.63, 14.72], [2.31, 3.26, 17.03], [0.0, 4.9, 17.03], [0.0, 0.0, 19.34], [2.31, 1.63, 19.34], [2.31, 3.26, 21.64], [0.0, 4.9, 21.64], [0.0, 0.0, 23.95], [2.31, 1.63, 23.95], [2.28, 3.24, 26.3], [4.6, 4.9, 26.27], [4.56, 0.5, 28.0], [2.25, 1.89, 28.78], [2.3, 10.26, 8.36], [0.0, 11.63, 7.54], [0.01, 6.47, 10.04], [2.31, 8.11, 10.14], [2.31, 9.79, 12.41], [0.0, 11.42, 12.41], [0.0, 6.53, 14.72], [2.31, 8.16, 14.72], [2.31, 9.79, 17.03], [0.0, 11.42, 17.03], [0.0, 6.53, 19.34], [2.31, 8.16, 19.34], [2.31, 9.79, 21.64], [0.0, 11.42, 21.64], [0.0, 6.53, 23.95], [2.31, 8.16, 23.95], [2.33, 9.71, 26.31], [0.01, 11.34, 26.19], [0.09, 7.02, 28.13], [2.41, 8.45, 28.83], [2.3, 16.79, 8.36], [0.0, 18.15, 7.54], [0.01, 13.0, 10.04], [2.31, 14.64, 10.14], [2.31, 16.32, 12.41], [0.0, 17.95, 12.41], [0.0, 13.06, 14.72], [2.31, 14.69, 14.72], [2.31, 16.32, 17.03], [0.0, 17.95, 17.03], [0.0, 13.06, 19.34], [2.31, 14.69, 19.34], [2.31, 16.32, 21.64], [0.0, 17.95, 21.64], [0.0, 13.06, 23.95], [2.31, 14.69, 23.95], [2.31, 16.25, 26.34], [4.61, 17.9, 26.24], [4.57, 13.36, 28.11], [2.25, 14.78, 28.78], [3.38, 18.71, 52.96], [0.98, 0.91, 52.95], [2.18, 2.46, 52.43], [4.49, 0.02, 51.89], [3.47, 1.52, 51.36], [0.9, 3.42, 51.36], [0.9, 0.96, 50.18], [3.48, 18.67, 50.18], [4.5, 2.47, 49.71], [2.19, 0.02, 48.91], [1.07, 3.21, 48.6], [3.31, 1.72, 48.6], [3.3, 18.88, 47.24], [1.08, 0.74, 47.24], [2.19, 2.47, 46.96], [4.5, 0.02, 46.12], [3.48, 1.55, 45.68], [0.9, 3.38, 45.68], [0.9, 0.93, 44.48], [3.48, 18.69, 44.48], [4.5, 2.47, 44.04], [2.19, 0.02, 43.2], [1.08, 3.19, 42.92], [3.3, 1.74, 42.91], [3.3, 18.88, 41.55], [1.08, 0.74, 41.55], [2.19, 2.47, 41.27], [4.5, 0.02, 40.43], [3.48, 1.55, 39.98], [0.9, 3.38, 39.99], [0.9, 0.93, 38.78], [3.48, 18.69, 38.79], [4.5, 2.47, 38.34], [2.19, 0.02, 37.51], [1.08, 3.19, 37.23], [3.3, 1.74, 37.22], [3.33, 18.85, 35.87], [1.08, 0.76, 35.87], [2.2, 2.46, 35.57], [4.51, 0.01, 34.76], [3.51, 1.54, 34.31], [0.91, 3.4, 34.3], [0.96, 0.99, 33.13], [3.51, 18.68, 33.11], [4.52, 2.47, 32.62], [2.21, 0.02, 32.03], [0.99, 3.36, 31.52], [3.42, 1.57, 31.56], [3.38, 13.82, 52.96], [0.98, 15.59, 52.95], [2.18, 17.15, 52.43], [4.49, 14.7, 51.89], [3.47, 16.2, 51.36], [0.9, 18.1, 51.36], [0.9, 15.64, 50.18], [3.48, 13.77, 50.18], [4.5, 17.16, 49.71], [2.19, 14.71, 48.91], [1.07, 17.9, 48.6], [3.31, 16.41, 48.6], [3.3, 13.99, 47.24], [1.08, 15.43, 47.24], [2.19, 17.16, 46.96], [4.5, 14.71, 46.12], [3.48, 16.24, 45.68], [0.9, 18.07, 45.68], [0.9, 15.62, 44.48], [3.48, 13.79, 44.48], [4.5, 17.16, 44.04], [2.19, 14.71, 43.2], [1.08, 17.88, 42.92], [3.3, 16.43, 42.91], [3.3, 13.99, 41.55], [1.08, 15.43, 41.55], [2.19, 17.16, 41.27], [4.5, 14.71, 40.43], [3.48, 16.24, 39.98], [0.9, 18.07, 39.99], [0.9, 15.62, 38.78], [3.48, 13.79, 38.79], [4.5, 17.16, 38.34], [2.19, 14.71, 37.51], [1.08, 17.88, 37.23], [3.3, 16.43, 37.22], [3.32, 13.97, 35.82], [1.08, 15.43, 35.83], [2.21, 17.14, 35.55], [4.5, 14.7, 34.71], [3.51, 16.25, 34.27], [0.94, 18.08, 34.28], [0.94, 15.65, 33.05], [3.46, 13.79, 33.04], [4.55, 17.18, 32.58], [2.2, 14.73, 31.88], [1.02, 18.07, 31.48], [3.41, 16.36, 31.52], [3.38, 8.92, 52.96], [0.98, 10.7, 52.95], [2.18, 12.26, 52.43], [4.49, 9.81, 51.89], [3.47, 11.31, 51.36], [0.9, 13.21, 51.36], [0.9, 10.75, 50.18], [3.48, 8.88, 50.18], [4.5, 12.26, 49.71], [2.19, 9.81, 48.91], [1.07, 13.01, 48.6], [3.31, 11.51, 48.6], [3.3, 9.09, 47.24], [1.08, 10.54, 47.24], [2.19, 12.26, 46.96], [4.5, 9.81, 46.12], [3.48, 11.35, 45.68], [0.9, 13.17, 45.68], [0.9, 10.73, 44.48], [3.48, 8.9, 44.48], [4.5, 12.26, 44.04], [2.19, 9.81, 43.2], [1.08, 12.98, 42.92], [3.3, 11.54, 42.91], [3.3, 9.09, 41.55], [1.08, 10.54, 41.55], [2.19, 12.26, 41.27], [4.5, 9.81, 40.43], [3.48, 11.35, 39.98], [0.9, 13.17, 39.99], [0.9, 10.73, 38.78], [3.48, 8.9, 38.79], [4.5, 12.26, 38.34], [2.19, 9.81, 37.51], [1.08, 12.98, 37.23], [3.3, 11.54, 37.22], [3.3, 9.08, 35.83], [1.05, 10.56, 35.83], [2.18, 12.27, 35.54], [4.48, 9.82, 34.71], [3.46, 11.34, 34.25], [0.89, 13.17, 34.24], [0.88, 10.73, 33.04], [3.41, 8.85, 33.07], [4.47, 12.26, 32.55], [2.17, 9.8, 31.91], [0.98, 13.1, 31.46], [3.35, 11.4, 31.46], [3.38, 4.03, 52.96], [0.98, 5.8, 52.95], [2.18, 7.36, 52.43], [4.49, 4.91, 51.89], [3.47, 6.41, 51.36], [0.9, 8.31, 51.36], [0.9, 5.85, 50.18], [3.48, 3.98, 50.18], [4.5, 7.36, 49.71], [2.19, 4.92, 48.91], [1.07, 8.11, 48.6], [3.31, 6.62, 48.6], [3.3, 4.19, 47.24], [1.08, 5.64, 47.24], [2.19, 7.36, 46.96], [4.5, 4.92, 46.12], [3.48, 6.45, 45.68], [0.9, 8.28, 45.68], [0.9, 5.83, 44.48], [3.48, 4.0, 44.48], [4.5, 7.36, 44.04], [2.19, 4.92, 43.2], [1.08, 8.09, 42.92], [3.3, 6.64, 42.91], [3.3, 4.19, 41.55], [1.08, 5.64, 41.55], [2.19, 7.36, 41.27], [4.5, 4.92, 40.43], [3.48, 6.45, 39.98], [0.9, 8.28, 39.99], [0.9, 5.83, 38.78], [3.48, 4.0, 38.79], [4.5, 7.36, 38.34], [2.19, 4.92, 37.51], [1.08, 8.09, 37.23], [3.3, 6.64, 37.22], [3.31, 4.17, 35.86], [1.06, 5.67, 35.86], [2.17, 7.38, 35.56], [4.49, 4.92, 34.75], [3.44, 6.43, 34.28], [0.85, 8.28, 34.27], [0.88, 5.85, 33.11], [3.46, 3.96, 33.12], [4.43, 7.34, 32.6], [2.18, 4.9, 32.05], [0.94, 8.2, 31.53], [3.36, 6.44, 31.49]], "largest_force_eV_per_A": 0.046}, "notes_on_the_results": {"warnings": ["r²SCAN inverts InSb's bands, at least with spin–orbit coupling, so its shifts are those of its p and s levels at Γ, which were told apart once beforehand. Its edges are less sure for that."]}, "run_times": ["structure search with the learned potential PET-MAD and D3 (252 atoms): 562 s on 16 vCPUs (AMD EPYC).", "r²SCAN+rVV10 potentials and edges of a bulk crystal in our DFT code, 2 runs (2 to 12 atoms): 5 s each on 16 vCPUs (AMD EPYC).", "HSE06 band edges of a bulk crystal in our DFT code, 2 runs (2 to 12 atoms): 6 to 13 s each on 16 vCPUs (AMD EPYC).", "r²SCAN+rVV10 relaxation of a slab in our DFT code, 3 runs (60 to 252 atoms): 118 to 1,817 s each on 16 vCPUs (AMD EPYC, Intel Xeon).", "r²SCAN+rVV10 single point of a slab in our DFT code (252 atoms): 491 s on 60 vCPUs (Intel Xeon).", "r²SCAN+rVV10 single point of a slab in our DFT code, 2 runs (60 to 192 atoms): 58 to 221 s each on 16 vCPUs (AMD EPYC, Intel Xeon)."]}